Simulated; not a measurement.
{"formula": "PtSc7Br12", "space_group": "R-3", "property": "a calculation that gave no result", "of": {"calculation": "magnetocrystalline anisotropy", "settings": {"functional": "r2SCAN", "self-consistent": false}}, "method": {"name": "magnetocrystalline anisotropy, for the crystal as relaxed in r²SCAN+rVV10", "program": "dft"}, "notes": ["The remaining notes are on the crystal's structure and ground state.", "Without a U, the gap in r²SCAN+rVV10 of a compound with moments on an open d shell can be several times too narrow.", "r²SCAN+rVV10 can choose the wrong magnetic order, or give one to a crystal that really has none."], "caution": "The crystal's structure or ground state is in some doubt; see the notes after the results.", "structure": {"cell": {"a": 13.921, "c": 9.49}, "sites": [["Pt", "3a", 0, 0, 0], ["Sc", "3b", 0, 0, 0.5], ["Sc", "18f", 0.0468, 0.1669, 0.8459], ["Br", "18f", 0.0216, 0.5862, 0.6604], ["Br", "18f", 0.0515, 0.1809, 0.3377]], "relaxed_in": "r²SCAN+rVV10", "starting_structure": "a guess, made by putting other elements into another crystal's structure, and relaxing or resizing it with learned potentials"}, "ground_state": {"method": "r²SCAN+rVV10", "program": "dft", "energy_above_hull_meV_per_atom": 0, "magnetic_order": "ferromagnetic", "kind_of_order_is_decided_in_this_method": false}, "notes_on_the_results": {"notes": ["The anisotropy is not settled, since the spins' response to spin–orbit coupling could not be solved in second variation. Self-consistent runs, which don't need that response, weren't made.", "The remaining notes are on the crystal's structure and ground state.", "The magnetic order is undecided, since the lowest states are too close to rank with confidence. The spins lie 8.6 Å or more apart and hardly couple, so they would be paramagnetic at all but the lowest temperatures."]}, "run_times": {"this_calculation": ["r²SCAN single point with force-theorem magnetic anisotropy, stopped by an error (20 atoms, 28 k-points, spin-polarised): 65 s on 16 vCPUs (Intel Xeon).", "r²SCAN single point (20 atoms, 28 k-points, spin-polarised): 50 s on 4 vCPUs (Intel Xeon).", "pymatgen, Ewald sums of magnetic dipoles: 2 s on 4 vCPUs (AMD EPYC).", "Together these used 21 vCPU-minutes."]}}